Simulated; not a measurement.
{"material": "R3m InGaZnO₄(11-20) on P2₁2₁2₁ Ag₂GeO₃(010)", "family": "junctions of semiconductors and insulators", "design": {"substrate": "Ag2GeO3", "film": "InGaZnO4", "fit": 1}, "method": "One abrupt interface between two stoichiometric slabs in vacuum, at 0 K, with the film strained to the substrate. Indices are on the axes of each space group's standard setting. Each crystal was relaxed beforehand in r²SCAN+rVV10 in VASP. The learned potential PET-MAD ranked its faces and endings, and with D3 chose the arrangement, and but for magnetic metals and some other magnets set the film's thinning and inner displacements and each slab's far face, which DFT holds as they are. r²SCAN+rVV10 in our DFT code (PAW, 480 eV, dipole correction) relaxed up to 6 Å on each side of the interface, and the same atoms of each slab alone, for up to three pairs of endings. The values are those of the pair with the highest work of separation less the cost of its two cuts, which is the potential's less what the bare slabs gain in DFT. Band edges are those of the unstrained bulk crystals in HSE06, plus any spin–orbit shift from r²SCAN in VASP, lined up by the atoms' potentials in each slab's middle, and followed to the interface along any field there.", "check_against_measurements": {"summary": "The valence offsets were compared with published measurements on 103 pairs, whatever face was measured, and the conduction offsets on 40, many of them derived from measured gaps. They were 0.91 and 0.93 eV off (root mean square). Half of the valence offsets were within 0.38 eV, but 19 missed by over 1 eV, and the worst by 3.9 eV. Sorted afterwards, those with a face that is said to be made neutral by a partly filled plane, or with a warning of a field, did no better than predicting no change, and those with a gap of over 6 eV were about 1.2 eV off. The work and the dipole are unchecked. About a fifth of the library was added after this comparison: most of its magnets, ordered alloys and semimetals, every crystal of over 24 atoms, and those with Pr, Nd or a noble gas.", "properties": {"valence offset": {"bar": "missed, with a mean error in a change of 0.92 eV, against a bar of 0.35 and 1.76 for predicting no change", "least_change_taken_as_resolved": "0.95 eV"}, "conduction offset": {"bar": "missed, with a mean error in a change of 0.70 eV, against a bar of 0.35 and 1.42 for predicting no change", "least_change_taken_as_resolved": "0.95 eV"}}}, "known_limit": "Our DFT code often warns that a k-mesh, which is shifted off Γ, lacks the crystal's symmetry. For 107 bulk crystals with that warning, the HSE06 gaps were within 0.1 eV of VASP's. Its effect on the slabs is untested.", "warnings": ["InGaZnO₄ is a small ordered cell, which stands for a crystal whose mixed atoms are usually disordered. Its gap and band edges may differ from a random one's by a few tenths of an eV.", "Nothing tests how far the two crystals would react in time, or whether this interface could be grown. Other faces, endings or oxygen contents can give very different values."], "caution": "Some of these results are doubtful; see the notes after them.", "substrate": {"formula": "Ag2GeO3", "space_group": "P2_12_12_1", "lattice_lengths_A": [4.652, 6.931, 10.489], "face": "(010)", "cells_in_the_ending": 1, "outer_planes_before_relaxing": "GeO₂, Ag₂O at 0.4 Å, Ag₂GeO at 2.0 Å, O₂ at 2.3 Å", "on_the_relaxed_bare_face": "each element's outermost atom lies at a depth of 0.0 Å for O, 0.7 Å for Ge and 0.9 Å for Ag", "hse06_gap_eV": 1.24, "r2scan_rvv10_gap_without_spin_orbit_coupling_eV": 0.4, "spin_orbit_coupling_included": true, "bare_ionisation_energy_eV": 6.47, "bare_electron_affinity_eV": 5.23}, "film": {"formula": "InGaZnO4", "space_group": "R3m", "lattice_lengths_A": [3.31, 3.31, 25.721], "face": "(11-20)", "cells_in_the_ending": 1, "outer_planes_before_relaxing": "InGaZnO₄, InGaZnO₄ at 1.7 Å", "on_the_relaxed_bare_face": "each element's outermost atom lies at a depth of 0.0 Å for O, 0.3 Å for In, 0.3 Å for Ga and 0.4 Å for Zn", "note": "The lattice lengths are the unstrained crystal's, and the bare levels the strained film's.", "hse06_gap_eV": 2.99, "r2scan_rvv10_gap_without_spin_orbit_coupling_eV": 1.71, "spin_orbit_coupling_included": true, "bare_ionisation_energy_eV": 7.15, "bare_electron_affinity_eV": 4.16}, "fit": "2 cells of InGaZnO₄(11-20) on 2 of Ag₂GeO₃(010), with [2-201] along [100], in 97.6 Å² and 322 atoms; the film is strained by +0.2% and −0.9% in the plane and +0.4% along its normal", "values": {"valence_offset_eV": -0.63, "conduction_offset_eV": 1.11, "work_of_separation_J_per_m2": 1.46, "shortest_distance_across_A": 1.77, "interface_dipole_eV": 0.05, "alignment": "straddling (type I), with the lower conduction edge in Ag₂GeO₃ and the higher valence edge in Ag₂GeO₃"}, "standard_errors": {}, "definitions": {"valence_offset_eV": "The film's valence edge less the substrate's.", "conduction_offset_eV": "The film's conduction edge less the substrate's.", "work_of_separation_J_per_m2": "The energy to part the interface into two relaxed slabs, with the film still strained.", "shortest_distance_across_A": "The shortest distance between an atom of the substrate and one of the film.", "interface_dipole_eV": "How far joining raises the film's levels against the substrate's, from where a common vacuum level puts them."}, "search": ["the learned potential PET-MAD, with D3's dispersion, relaxed 64 placings of 2 pairs of endings, and has a work of separation of 1.43 J/m² for this one", "Ag₂GeO₃ ends, before relaxing and in one cell of its face, in GeO₂, Ag₂O at 0.4 Å, Ag₂GeO at 2.0 Å, O₂ at 2.3 Å", "InGaZnO₄ ends, before relaxing and in one cell of its face, in InGaZnO₄, InGaZnO₄ at 1.7 Å"], "other_endings": ["in the same DFT with Ag₂GeO₃ ending in AgO, AgGeO at 1.7 Å, O at 1.9 Å (the cut goes through a plane of Ag₂GeO₂, and leaves it partly filled, with AgO), which ranks 0.46 J/m² behind: valence offset −0.55 eV, conduction offset +1.19 eV, dipole −0.13 eV and work of separation 0.96 J/m², with a bare ionisation energy of 6.73 eV for Ag₂GeO₃ and Ga–O nearest across (its joined cell's furthest atom, of Ag, moved 2.26 Å; less sure, for a rearranged joined cell and the start of a reaction or of mixing)"], "bonding": "shortest distance across 1.77 Å (O–Ge, the film's atom first); contacts within 1.17 times their covalent radii and 0.7 Å of both atoms' shortest: O–Ge 2.0 per nm² at 1.77–1.82 Å, Ga–O 2.0 per nm² at 1.81–2.05 Å, Zn–O 1.0 per nm² at 2.00 Å, In–O 2.0 per nm² at 2.13–2.27 Å, O–Ag 3.1 per nm² at 2.28–2.40 Å, Zn–Ag 1.0 per nm² at 2.70 Å", "structure": {"cell_A": [[-9.303, 0.0, 0.0], [-4.652, -10.489, 0.0], [0.0, 0.0, 56.0]], "symbols": "O O Ge Ag Ag O O Ag Ag Ge O O O O Ge Ag Ag O O Ag Ag Ge O O O O Ge Ag Ag O O Ag Ag Ge O O O O Ge Ag Ag O O Ag Ag Ge O O O O Ge Ag Ag O O Ag Ag Ge O O O O Ge Ag Ag O O Ag Ag Ge O O O O Ge Ag Ag O O Ag Ag Ge O O O O Ge Ag Ag O O Ag Ag Ge O O O O Ge Ag Ag O O Ag Ag Ge O O O O Ge Ag Ag O O Ag Ag Ge O O O O Ge Ag Ag O O Ag Ag Ge O O O O Ge Ag Ag O O Ag Ag Ge O O O O Ge Ag Ag O O Ag Ag Ge O O O O Ge Ag Ag O O Ag Ag Ge O O Zn In Ga O O O O Zn In Ga O O O O Zn In Ga O O O O Zn In Ga O O O O Zn In Ga O O O O Zn In Ga O O O O Zn In Ga O O O O Zn In Ga O O O O Zn In Ga O O O O Zn In Ga O O O O Zn In Ga O O O O Zn In Ga O O O O Zn In Ga O O O O Zn In Ga O O O O Zn In Ga O O O O Zn In Ga O O O O Zn In Ga O O O O Zn In Ga O O O O Zn In Ga O O O O Zn In Ga O O O O Zn In Ga O O O O Zn In Ga O O O O", "substrate_atoms": 168, "positions_from_the_learned_potential_A": [[-7.7, -4.27, 7.29], [-7.67, -7.32, 7.34], [-7.11, -5.77, 7.8], [-6.5, -9.08, 7.64], [-6.64, -2.38, 7.72], [-5.49, -0.46, 7.89], [-5.92, -5.79, 9.05], [-4.53, -7.64, 9.19], [-4.89, -3.94, 9.29], [-9.26, -0.67, 9.37], [-8.39, -2.16, 9.51], [-8.1, -9.82, 9.67], [-5.74, -0.61, 10.76], [-6.07, -8.28, 10.94], [-6.92, -9.8, 11.03], [-7.33, -6.54, 11.08], [-7.02, -2.84, 11.18], [-8.58, -4.85, 11.36], [-7.67, -10.08, 12.56], [-9.22, -8.12, 12.68], [-8.88, -1.32, 12.83], [-4.76, -4.57, 12.84], [-5.58, -3.03, 12.92], [-5.94, -5.88, 13.13], [-8.26, -4.61, 14.22], [-7.9, -7.46, 14.43], [-7.08, -5.92, 14.51], [-6.56, -9.17, 14.53], [-6.89, -2.37, 14.67], [-5.34, -0.41, 14.8], [-6.29, -5.66, 16.02], [-4.74, -7.61, 16.15], [-5.07, -3.93, 16.29], [-9.2, -0.67, 16.31], [-8.38, -2.22, 16.38], [-8.02, -9.85, 16.6], [-5.69, -0.64, 17.69], [-6.05, -8.27, 17.9], [-6.87, -9.82, 17.97], [-7.4, -6.56, 17.99], [-7.06, -2.88, 18.14], [-8.62, -4.83, 18.26], [-7.67, -10.08, 19.49], [-9.22, -8.12, 19.61], [-8.88, -1.32, 19.76], [-4.76, -4.57, 19.78], [-5.58, -3.03, 19.85], [-5.94, -5.88, 20.06], [-8.26, -4.61, 21.15], [-7.9, -7.46, 21.36], [-7.08, -5.92, 21.44], [-6.56, -9.17, 21.46], [-6.89, -2.37, 21.6], [-5.34, -0.41, 21.73], [-6.29, -5.66, 22.95], [-4.74, -7.61, 23.08], [-5.07, -3.93, 23.22], [-9.2, -0.67, 23.24], [-8.38, -2.22, 23.31], [-8.02, -9.85, 23.53], [-5.69, -0.64, 24.62], [-6.05, -8.27, 24.83], [-6.87, -9.82, 24.9], [-7.4, -6.56, 24.92], [-7.06, -2.88, 25.07], [-8.62, -4.83, 25.19], [-7.68, -10.23, 26.38], [-9.25, -8.08, 26.39], [-8.98, -1.19, 26.81], [-4.7, -4.66, 26.75], [-5.62, -3.18, 26.79], [-5.79, -6.06, 27.02], [-8.12, -4.7, 28.0], [-7.86, -7.74, 27.94], [-7.15, -6.19, 28.2], [-6.47, -10.08, 28.18], [-7.04, -2.4, 28.46], [-5.49, -0.57, 28.7], [-6.58, -6.2, 29.84], [-4.98, -7.69, 29.59], [-5.51, -4.37, 29.85], [-12.98, -10.35, 30.47], [-8.0, -1.58, 30.37], [-7.81, -10.49, 30.22], [-3.04, -4.27, 7.29], [-12.32, -7.32, 7.34], [-11.76, -5.77, 7.8], [-11.15, -9.08, 7.64], [-1.99, -2.38, 7.72], [-0.83, -0.46, 7.89], [-10.57, -5.79, 9.05], [-9.18, -7.64, 9.19], [-9.54, -3.94, 9.29], [-4.61, -0.67, 9.37], [-3.74, -2.16, 9.51], [-12.76, -9.82, 9.67], [-1.09, -0.61, 10.76], [-10.72, -8.28, 10.94], [-11.57, -9.8, 11.03], [-11.99, -6.54, 11.08], [-2.37, -2.84, 11.18], [-3.92, -4.85, 11.36], [-12.32, -10.08, 12.56], [-4.56, -8.12, 12.68], [-4.23, -1.32, 12.83], [-9.41, -4.57, 12.84], [-10.23, -3.03, 12.92], [-10.59, -5.88, 13.13], [-3.61, -4.61, 14.22], [-12.56, -7.46, 14.43], [-11.74, -5.92, 14.51], [-11.21, -9.17, 14.53], [-2.24, -2.37, 14.67], [-0.69, -0.41, 14.8], [-10.94, -5.66, 16.02], [-9.39, -7.61, 16.15], [-9.72, -3.93, 16.29], [-4.55, -0.67, 16.31], [-3.72, -2.22, 16.38], [-12.67, -9.85, 16.6], [-1.04, -0.64, 17.69], [-10.7, -8.27, 17.9], [-11.52, -9.82, 17.97], [-12.05, -6.56, 17.99], [-2.41, -2.88, 18.14], [-3.96, -4.83, 18.26], [-12.32, -10.08, 19.49], [-4.56, -8.12, 19.61], [-4.23, -1.32, 19.76], [-9.41, -4.57, 19.78], [-10.23, -3.03, 19.85], [-10.59, -5.88, 20.06], [-3.61, -4.61, 21.15], [-12.56, -7.46, 21.36], [-11.74, -5.92, 21.44], [-11.21, -9.17, 21.46], [-2.24, -2.37, 21.6], [-0.69, -0.41, 21.73], [-10.94, -5.66, 22.95], [-9.39, -7.61, 23.08], [-9.72, -3.93, 23.22], [-4.55, -0.67, 23.24], [-3.72, -2.22, 23.31], [-12.67, -9.85, 23.53], [-1.04, -0.64, 24.62], [-10.7, -8.27, 24.83], [-11.52, -9.82, 24.9], [-12.05, -6.56, 24.92], [-2.41, -2.88, 25.07], [-3.96, -4.83, 25.19], [-12.31, -10.04, 26.42], [-4.44, -8.18, 26.72], [-4.39, -1.38, 26.65], [-9.36, -4.53, 26.72], [-10.18, -2.98, 26.89], [-10.53, -5.79, 27.1], [-3.54, -4.64, 28.1], [-12.2, -7.34, 28.64], [-11.52, -5.76, 28.6], [-10.89, -9.05, 28.41], [-2.56, -2.43, 28.44], [-4.49, -9.83, 29.02], [-10.66, -5.08, 29.95], [-8.47, -8.17, 30.1], [-9.66, -3.01, 29.85], [-4.65, -0.93, 30.17], [-4.21, -2.66, 30.06], [-11.46, -9.5, 30.74], [-7.66, -2.84, 48.35], [-2.91, -0.33, 48.45], [-4.55, -2.93, 48.44], [-5.05, -1.13, 48.56], [-6.11, -3.86, 48.69], [-2.77, -2.42, 48.71], [-9.37, -3.56, 48.6], [-13.35, -10.3, 47.06], [-1.39, -2.79, 47.03], [-3.39, -5.73, 46.95], [-4.17, -4.01, 46.89], [-5.14, -6.63, 47.07], [-8.62, -10.14, 46.72], [-1.21, -0.64, 47.03], [-7.53, -2.41, 45.28], [-2.49, -0.11, 45.27], [-4.52, -3.12, 45.27], [-5.4, -1.43, 45.29], [-6.32, -3.99, 45.33], [-2.75, -2.29, 45.3], [-9.33, -3.17, 45.3], [-13.37, -10.27, 43.64], [-1.4, -2.75, 43.63], [-3.35, -5.75, 43.63], [-4.14, -4.01, 43.63], [-5.13, -6.55, 43.64], [-8.56, -10.2, 43.64], [-1.21, -0.58, 43.63], [-7.56, -2.41, 41.97], [-2.56, -0.13, 41.97], [-4.51, -3.13, 41.97], [-5.31, -1.38, 41.97], [-6.3, -3.93, 41.97], [-2.75, -2.33, 41.97], [-9.35, -3.2, 41.97], [-13.37, -10.27, 40.31], [-1.4, -2.75, 40.31], [-3.35, -5.75, 40.31], [-4.14, -4.01, 40.31], [-5.13, -6.55, 40.31], [-8.56, -10.2, 40.31], [-1.21, -0.58, 40.31], [-7.56, -2.41, 38.65], [-2.56, -0.13, 38.65], [-4.51, -3.13, 38.65], [-5.31, -1.38, 38.65], [-6.3, -3.93, 38.65], [-2.75, -2.33, 38.65], [-9.35, -3.2, 38.65], [-13.37, -10.27, 36.99], [-1.4, -2.75, 36.99], [-3.35, -5.75, 36.99], [-4.14, -4.01, 36.98], [-5.13, -6.55, 36.99], [-8.56, -10.2, 36.99], [-1.21, -0.58, 36.99], [-7.56, -2.4, 35.33], [-2.61, -0.17, 35.35], [-4.5, -3.11, 35.33], [-5.27, -1.33, 35.29], [-6.29, -3.91, 35.33], [-2.74, -2.34, 35.37], [-9.35, -3.25, 35.32], [-13.33, -10.38, 33.78], [-1.4, -2.84, 33.67], [-3.41, -5.79, 33.69], [-4.03, -3.98, 33.7], [-5.23, -6.48, 33.81], [-8.53, -10.12, 33.63], [-1.15, -0.67, 33.89], [-7.49, -2.5, 32.08], [-2.23, -0.05, 32.14], [-4.35, -2.94, 32.1], [-5.29, -1.17, 31.85], [-6.05, -3.78, 32.08], [-2.66, -2.17, 32.16], [-9.22, -3.4, 32.16], [-5.34, -8.08, 48.35], [-9.88, -5.57, 48.45], [-11.53, -8.17, 48.44], [-12.02, -6.37, 48.56], [-13.09, -9.11, 48.69], [-9.75, -7.66, 48.71], [-7.05, -8.81, 48.6], [-6.37, -5.05, 47.06], [-8.37, -8.04, 47.03], [-5.72, -0.48, 46.95], [-11.15, -9.25, 46.89], [-7.47, -1.39, 47.07], [-10.95, -4.89, 46.72], [-8.19, -5.88, 47.03], [-5.21, -7.65, 45.28], [-9.46, -5.36, 45.27], [-11.49, -8.36, 45.27], [-3.08, -6.68, 45.29], [-13.3, -9.24, 45.33], [-9.73, -7.54, 45.3], [-7.0, -8.42, 45.3], [-6.39, -5.03, 43.64], [-8.37, -8.0, 43.63], [-5.67, -0.5, 43.63], [-11.12, -9.25, 43.63], [-7.46, -1.31, 43.64], [-10.89, -4.95, 43.64], [-8.19, -5.83, 43.63], [-5.23, -7.65, 41.97], [-9.54, -5.38, 41.97], [-11.49, -8.37, 41.97], [-2.98, -6.63, 41.97], [-13.27, -9.18, 41.97], [-9.72, -7.57, 41.97], [-7.03, -8.45, 41.97], [-6.39, -5.03, 40.31], [-8.37, -8.0, 40.31], [-5.67, -0.5, 40.31], [-11.12, -9.25, 40.31], [-7.46, -1.31, 40.31], [-10.89, -4.95, 40.31], [-8.19, -5.83, 40.31], [-5.23, -7.65, 38.65], [-9.54, -5.38, 38.65], [-11.49, -8.37, 38.65], [-2.98, -6.63, 38.65], [-13.27, -9.18, 38.65], [-9.72, -7.57, 38.65], [-7.03, -8.45, 38.65], [-6.39, -5.03, 36.99], [-8.37, -8.0, 36.99], [-5.67, -0.5, 36.99], [-11.12, -9.25, 36.98], [-7.46, -1.31, 36.99], [-10.89, -4.95, 36.99], [-8.19, -5.83, 36.99], [-5.26, -7.67, 35.39], [-9.54, -5.41, 35.31], [-11.48, -8.35, 35.33], [-2.97, -6.64, 35.35], [-13.27, -9.17, 35.32], [-9.71, -7.59, 35.28], [-7.03, -8.47, 35.36], [-6.42, -4.93, 33.63], [-8.27, -7.95, 33.64], [-5.62, -0.41, 33.61], [-11.21, -9.23, 33.64], [-7.36, -1.32, 33.64], [-10.94, -5.08, 33.59], [-8.19, -5.8, 33.61], [-5.16, -7.74, 32.28], [-9.62, -5.39, 31.95], [-11.31, -8.24, 32.04], [-3.33, -6.99, 32.16], [-4.65, -9.89, 31.87], [-9.65, -7.47, 31.9], [-6.9, -8.41, 32.11]], "relaxed_positions_A": [[-7.7, -4.27, 7.29], [-7.67, -7.32, 7.34], [-7.11, -5.77, 7.8], [-6.5, -9.08, 7.64], [-6.64, -2.38, 7.72], [-5.49, -0.46, 7.89], [-5.92, -5.79, 9.05], [-4.53, -7.64, 9.19], [-4.89, -3.94, 9.29], [-9.26, -0.67, 9.37], [-8.39, -2.16, 9.51], [-8.1, -9.82, 9.67], [-5.74, -0.61, 10.76], [-6.07, -8.28, 10.94], [-6.92, -9.8, 11.03], [-7.33, -6.54, 11.08], [-7.02, -2.84, 11.18], [-8.58, -4.85, 11.36], [-7.67, -10.08, 12.56], [-9.22, -8.12, 12.68], [-8.88, -1.32, 12.83], [-4.76, -4.57, 12.84], [-5.58, -3.03, 12.92], [-5.94, -5.88, 13.13], [-8.26, -4.61, 14.22], [-7.9, -7.46, 14.43], [-7.08, -5.92, 14.51], [-6.56, -9.17, 14.53], [-6.89, -2.37, 14.67], [-5.34, -0.41, 14.8], [-6.29, -5.66, 16.02], [-4.74, -7.61, 16.15], [-5.07, -3.93, 16.29], [-9.2, -0.67, 16.31], [-8.38, -2.22, 16.38], [-8.02, -9.85, 16.6], [-5.69, -0.64, 17.69], [-6.05, -8.27, 17.9], [-6.87, -9.82, 17.97], [-7.4, -6.56, 17.99], [-7.06, -2.88, 18.14], [-8.62, -4.83, 18.26], [-7.67, -10.08, 19.49], [-9.22, -8.12, 19.61], [-8.88, -1.32, 19.76], [-4.76, -4.57, 19.78], [-5.58, -3.03, 19.85], [-5.94, -5.88, 20.06], [-8.26, -4.61, 21.15], [-7.9, -7.46, 21.36], [-7.08, -5.92, 21.44], [-6.56, -9.17, 21.46], [-6.89, -2.37, 21.6], [-5.34, -0.41, 21.73], [-6.29, -5.66, 22.95], [-4.74, -7.61, 23.08], [-5.07, -3.93, 23.22], [-9.2, -0.67, 23.24], [-8.38, -2.22, 23.31], [-8.02, -9.85, 23.53], [-5.69, -0.64, 24.62], [-6.05, -8.27, 24.83], [-6.87, -9.82, 24.9], [-7.4, -6.56, 24.92], [-7.06, -2.88, 25.07], [-8.62, -4.83, 25.19], [-7.69, -10.21, 26.37], [-9.25, -8.08, 26.38], [-8.97, -1.2, 26.79], [-4.7, -4.67, 26.75], [-5.62, -3.17, 26.78], [-5.78, -6.06, 27.02], [-8.12, -4.69, 28.0], [-7.86, -7.73, 27.93], [-7.15, -6.17, 28.19], [-6.46, -10.08, 28.18], [-7.04, -2.4, 28.44], [-5.5, -0.59, 28.7], [-6.6, -6.18, 29.84], [-5.02, -7.7, 29.57], [-5.5, -4.37, 29.84], [-12.97, -10.35, 30.46], [-7.99, -1.58, 30.37], [-7.82, -10.49, 30.22], [-3.04, -4.27, 7.29], [-12.32, -7.32, 7.34], [-11.76, -5.77, 7.8], [-11.15, -9.08, 7.64], [-1.99, -2.38, 7.72], [-0.83, -0.46, 7.89], [-10.57, -5.79, 9.05], [-9.18, -7.64, 9.19], [-9.54, -3.94, 9.29], [-4.61, -0.67, 9.37], [-3.74, -2.16, 9.51], [-12.76, -9.82, 9.67], [-1.09, -0.61, 10.76], [-10.72, -8.28, 10.94], [-11.57, -9.8, 11.03], [-11.99, -6.54, 11.08], [-2.37, -2.84, 11.18], [-3.92, -4.85, 11.36], [-12.32, -10.08, 12.56], [-4.56, -8.12, 12.68], [-4.23, -1.32, 12.83], [-9.41, -4.57, 12.84], [-10.23, -3.03, 12.92], [-10.59, -5.88, 13.13], [-3.61, -4.61, 14.22], [-12.56, -7.46, 14.43], [-11.74, -5.92, 14.51], [-11.21, -9.17, 14.53], [-2.24, -2.37, 14.67], [-0.69, -0.41, 14.8], [-10.94, -5.66, 16.02], [-9.39, -7.61, 16.15], [-9.72, -3.93, 16.29], [-4.55, -0.67, 16.31], [-3.72, -2.22, 16.38], [-12.67, -9.85, 16.6], [-1.04, -0.64, 17.69], [-10.7, -8.27, 17.9], [-11.52, -9.82, 17.97], [-12.05, -6.56, 17.99], [-2.41, -2.88, 18.14], [-3.96, -4.83, 18.26], [-12.32, -10.08, 19.49], [-4.56, -8.12, 19.61], [-4.23, -1.32, 19.76], [-9.41, -4.57, 19.78], [-10.23, -3.03, 19.85], [-10.59, -5.88, 20.06], [-3.61, -4.61, 21.15], [-12.56, -7.46, 21.36], [-11.74, -5.92, 21.44], [-11.21, -9.17, 21.46], [-2.24, -2.37, 21.6], [-0.69, -0.41, 21.73], [-10.94, -5.66, 22.95], [-9.39, -7.61, 23.08], [-9.72, -3.93, 23.22], [-4.55, -0.67, 23.24], [-3.72, -2.22, 23.31], [-12.67, -9.85, 23.53], [-1.04, -0.64, 24.62], [-10.7, -8.27, 24.83], [-11.52, -9.82, 24.9], [-12.05, -6.56, 24.92], [-2.41, -2.88, 25.07], [-3.96, -4.83, 25.19], [-12.31, -10.04, 26.42], [-4.44, -8.17, 26.71], [-4.38, -1.38, 26.66], [-9.36, -4.54, 26.72], [-10.18, -2.98, 26.87], [-10.53, -5.8, 27.09], [-3.52, -4.63, 28.09], [-12.23, -7.34, 28.64], [-11.52, -5.77, 28.59], [-10.91, -9.06, 28.39], [-2.55, -2.43, 28.45], [-4.47, -9.83, 29.01], [-10.66, -5.08, 29.95], [-8.48, -8.18, 30.08], [-9.63, -3.03, 29.83], [-4.66, -0.93, 30.17], [-4.2, -2.67, 30.07], [-11.45, -9.51, 30.74], [-7.66, -2.84, 48.34], [-2.91, -0.33, 48.45], [-4.55, -2.93, 48.44], [-5.05, -1.13, 48.56], [-6.11, -3.86, 48.69], [-2.77, -2.42, 48.71], [-9.37, -3.56, 48.59], [-13.35, -10.3, 47.05], [-1.39, -2.79, 47.02], [-3.39, -5.73, 46.94], [-4.17, -4.01, 46.88], [-5.14, -6.63, 47.06], [-8.62, -10.14, 46.71], [-1.21, -0.64, 47.03], [-7.53, -2.41, 45.28], [-2.49, -0.11, 45.27], [-4.51, -3.12, 45.26], [-5.4, -1.43, 45.28], [-6.32, -3.99, 45.33], [-2.75, -2.29, 45.3], [-9.33, -3.17, 45.29], [-13.37, -10.27, 43.63], [-1.4, -2.76, 43.63], [-3.35, -5.75, 43.63], [-4.14, -4.01, 43.63], [-5.13, -6.56, 43.63], [-8.56, -10.2, 43.63], [-1.21, -0.58, 43.63], [-7.56, -2.41, 41.97], [-2.56, -0.13, 41.97], [-4.51, -3.13, 41.97], [-5.3, -1.38, 41.97], [-6.3, -3.93, 41.97], [-2.75, -2.33, 41.97], [-9.35, -3.2, 41.97], [-13.37, -10.27, 40.31], [-1.4, -2.76, 40.31], [-3.35, -5.75, 40.31], [-4.14, -4.01, 40.31], [-5.13, -6.56, 40.31], [-8.56, -10.2, 40.31], [-1.21, -0.58, 40.31], [-7.56, -2.41, 38.65], [-2.56, -0.13, 38.64], [-4.51, -3.13, 38.64], [-5.3, -1.38, 38.64], [-6.3, -3.93, 38.65], [-2.75, -2.33, 38.65], [-9.35, -3.2, 38.64], [-13.37, -10.27, 36.98], [-1.4, -2.76, 36.98], [-3.35, -5.75, 36.98], [-4.14, -4.01, 36.98], [-5.13, -6.56, 36.98], [-8.56, -10.2, 36.98], [-1.21, -0.58, 36.98], [-7.57, -2.41, 35.32], [-2.6, -0.17, 35.35], [-4.5, -3.11, 35.33], [-5.26, -1.33, 35.29], [-6.29, -3.9, 35.33], [-2.75, -2.34, 35.37], [-9.35, -3.25, 35.32], [-13.33, -10.38, 33.77], [-1.4, -2.84, 33.67], [-3.42, -5.79, 33.68], [-4.03, -3.99, 33.7], [-5.23, -6.48, 33.81], [-8.53, -10.12, 33.62], [-1.14, -0.67, 33.88], [-7.5, -2.5, 32.07], [-2.22, -0.05, 32.13], [-4.35, -2.93, 32.09], [-5.29, -1.16, 31.85], [-6.05, -3.77, 32.09], [-2.67, -2.16, 32.17], [-9.23, -3.39, 32.15], [-5.34, -8.08, 48.34], [-9.88, -5.57, 48.45], [-11.53, -8.18, 48.44], [-12.02, -6.37, 48.56], [-13.09, -9.11, 48.69], [-9.75, -7.66, 48.71], [-7.05, -8.81, 48.59], [-6.37, -5.05, 47.05], [-8.37, -8.04, 47.02], [-5.72, -0.48, 46.94], [-11.15, -9.25, 46.88], [-7.47, -1.39, 47.06], [-10.95, -4.89, 46.71], [-8.19, -5.88, 47.03], [-5.21, -7.65, 45.28], [-9.46, -5.36, 45.27], [-11.49, -8.36, 45.26], [-3.08, -6.68, 45.28], [-13.3, -9.24, 45.33], [-9.73, -7.54, 45.3], [-7.0, -8.42, 45.29], [-6.39, -5.03, 43.63], [-8.37, -8.0, 43.63], [-5.67, -0.5, 43.63], [-11.12, -9.25, 43.63], [-7.46, -1.31, 43.63], [-10.89, -4.95, 43.63], [-8.19, -5.83, 43.63], [-5.23, -7.65, 41.97], [-9.54, -5.38, 41.97], [-11.49, -8.37, 41.97], [-2.98, -6.63, 41.97], [-13.27, -9.18, 41.97], [-9.72, -7.57, 41.97], [-7.03, -8.45, 41.97], [-6.39, -5.03, 40.31], [-8.37, -8.0, 40.31], [-5.67, -0.5, 40.31], [-11.12, -9.25, 40.31], [-7.46, -1.31, 40.31], [-10.89, -4.95, 40.31], [-8.19, -5.83, 40.31], [-5.23, -7.65, 38.65], [-9.54, -5.38, 38.64], [-11.49, -8.37, 38.64], [-2.98, -6.63, 38.64], [-13.27, -9.18, 38.65], [-9.72, -7.57, 38.65], [-7.03, -8.45, 38.64], [-6.39, -5.03, 36.98], [-8.37, -8.0, 36.98], [-5.67, -0.5, 36.98], [-11.12, -9.25, 36.98], [-7.46, -1.31, 36.98], [-10.89, -4.95, 36.98], [-8.19, -5.83, 36.98], [-5.27, -7.67, 35.39], [-9.54, -5.41, 35.3], [-11.48, -8.35, 35.33], [-2.97, -6.64, 35.35], [-13.26, -9.17, 35.32], [-9.71, -7.59, 35.28], [-7.03, -8.47, 35.35], [-6.43, -4.94, 33.62], [-8.27, -7.95, 33.63], [-5.62, -0.41, 33.6], [-11.21, -9.22, 33.63], [-7.35, -1.32, 33.64], [-10.93, -5.08, 33.59], [-8.2, -5.8, 33.61], [-5.16, -7.72, 32.27], [-9.62, -5.39, 31.95], [-11.31, -8.24, 32.03], [-3.33, -7.0, 32.16], [-4.65, -9.89, 31.86], [-9.66, -7.47, 31.9], [-6.89, -8.41, 32.1]], "largest_force_eV_per_A": 0.041}, "notes_on_the_results": {"warnings": ["The joined cell has rearranged, moving an atom of O in Ag₂GeO₃ by 1.4 Å, and another search could end elsewhere.", "Alone, the slab of Ag₂GeO₃ has rearranged, moving an atom of O by 1.8 Å. Its bare levels are that slab's, and the work is measured against it."]}, "run_times": ["structure search with the learned potential PET-MAD and D3 (322 atoms): 1,471 s on 16 vCPUs (AMD EPYC).", "r²SCAN+rVV10 potentials and edges of a bulk crystal in our DFT code, 2 runs (7 to 24 atoms): 7 to 10 s each on 16 vCPUs (AMD EPYC).", "HSE06 band edges of a bulk crystal in our DFT code (24 atoms): 21 s on 60 vCPUs (AMD EPYC).", "HSE06 band edges of a bulk crystal in our DFT code (7 atoms): 10 s on 16 vCPUs (AMD EPYC).", "r²SCAN+rVV10 relaxation of a slab in our DFT code, 5 runs (154 to 322 atoms): 127 to 1,732 s each on 16 vCPUs (Intel Xeon).", "r²SCAN+rVV10 single point of a slab in our DFT code, 2 runs (322 atoms): 340 to 498 s each on 60 vCPUs (Intel Xeon).", "r²SCAN+rVV10 single point of a slab in our DFT code, 3 runs (154 to 168 atoms): 223 to 391 s each on 16 vCPUs (Intel Xeon)."]}